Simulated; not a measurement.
{"series": "Reactions of TiF4 in the gas: abstraction at Ti–F", "what_changes": "the other molecule", "about": "These values are gathered from the members' own records, and the series may have further members that aren't given here. A pair of members is compared in the methods that have both. The methods disagree on it if two put it in opposite orders, each by more than any stated margin, and it's otherwise too close to tell if one is within that margin. Signs are counted likewise. A percentage is null where the mean size is within the margin. Agreement between methods doesn't show that they're right.", "quantities": [{"quantity": "the reaction's enthalpy at 298 K, in kJ/mol", "methods_and_checks": ["Single points in def2-TZVPD in PySCF, on ωB97X-D3(BJ) structures (or in a few cases ωB97X-V's) that the learned potential OrbMol-v2 proposed, with harmonic thermal terms. Each is one reaction of free molecules in the gas, which was listed by rule, and the pair may react faster in another way. Against measurements on small molecules, ωB97M-V missed three of our five marks. Its reaction enthalpies are off by 7 kJ/mol on average (8%) in 27 cases with no transition metal, which passed, and by 20 (24%) in 14 with one, which missed. Its 16 rates of abstraction are off threefold on average, which passed. Its 12 other rates are off twentyfold, and their changes between like cases by 106%, which missed. The worst are its only two of transition metals: Ti(NMe2)4 with NH3 is ten million times too slow, for no known reason, and Fe(CO)4 with H2, which changes spin, 20,000 times too fast. Its 20 activation energies are off by 7 kJ/mol (42%), which missed. In that order CCSD(T), which lacks that Ti case, is off by 6%, 16%, elevenfold, eightfold and 21%. Four more cases have no calculated rate. Nearly all the rates are of silanes and germanes, and none is of Mo, W, Ru, Rh or Ir, nor of an exchange between centres, a silylation, an addition to an oxo or a transfer of O."], "members": [{"member": "TiF4 + CH3 → TiF3 + CH3F", "ωB97M-V": 70.6, "PW6B95-D3(BJ)": 71.4, "PBE0-D3(BJ)": 84.4, "r²SCAN-D4": 135.5}, {"member": "TiF4 + GeH3 → TiF3 + GeH3F", "ωB97M-V": 7.0, "PW6B95-D3(BJ)": 9.4, "PBE0-D3(BJ)": 23.1, "r²SCAN-D4": 59.4}, {"member": "TiF4 + H → TiF3 + HF", "ωB97M-V": -26.5, "PW6B95-D3(BJ)": -21.9, "PBE0-D3(BJ)": -11.5, "r²SCAN-D4": 25.4}, {"member": "TiF4 + SiCl3 → TiF3 + SiCl3F", "ωB97M-V": -112.8, "PW6B95-D3(BJ)": -94.6, "PBE0-D3(BJ)": -80.2, "r²SCAN-D4": -47.8}, {"member": "TiF4 + SiH3 → TiF3 + SiH3F", "ωB97M-V": -95.1, "PW6B95-D3(BJ)": -84.7, "PBE0-D3(BJ)": -66.2, "r²SCAN-D4": -30.7}], "agreement": {"margin": 4.0, "all methods": {"on_each_member's_sign": {"agree": 4, "disagree": 1}, "on_each_pair's_order": {"agree": 10, "disagree": 0}}, "PW6B95-D3(BJ) against ωB97M-V": {"on_each_member's_sign": {"agree": 5, "disagree": 0}, "on_each_pair's_order": {"agree": 10, "disagree": 0}, "mean_difference": 7.28, "mean_absolute_difference_as_percent_of_the_mean_size": 11.7, "mean_absolute_difference_in_changes_between_members_as_percent_of_their_mean_size": 9.1}, "PBE0-D3(BJ) against ωB97M-V": {"on_each_member's_sign": {"agree": 5, "disagree": 0}, "on_each_pair's_order": {"agree": 10, "disagree": 0}, "mean_difference": 21.3, "mean_absolute_difference_as_percent_of_the_mean_size": 34.1, "mean_absolute_difference_in_changes_between_members_as_percent_of_their_mean_size": 11.0}, "r²SCAN-D4 against ωB97M-V": {"on_each_member's_sign": {"agree": 4, "disagree": 1}, "on_each_pair's_order": {"agree": 10, "disagree": 0}, "mean_difference": 59.7, "mean_absolute_difference_as_percent_of_the_mean_size": 95.7, "mean_absolute_difference_in_changes_between_members_as_percent_of_their_mean_size": 8.3}}}, {"quantity": "the enthalpy of the fastest path's highest saddle over the free reactants at 298 K, in kJ/mol", "methods_and_checks": ["Single points in def2-TZVPD in PySCF, on ωB97X-D3(BJ) structures (or in a few cases ωB97X-V's) that the learned potential OrbMol-v2 proposed, with harmonic thermal terms. Each is one reaction of free molecules in the gas, which was listed by rule, and the pair may react faster in another way. Against measurements on small molecules, ωB97M-V missed three of our five marks. Its reaction enthalpies are off by 7 kJ/mol on average (8%) in 27 cases with no transition metal, which passed, and by 20 (24%) in 14 with one, which missed. Its 16 rates of abstraction are off threefold on average, which passed. Its 12 other rates are off twentyfold, and their changes between like cases by 106%, which missed. The worst are its only two of transition metals: Ti(NMe2)4 with NH3 is ten million times too slow, for no known reason, and Fe(CO)4 with H2, which changes spin, 20,000 times too fast. Its 20 activation energies are off by 7 kJ/mol (42%), which missed. In that order CCSD(T), which lacks that Ti case, is off by 6%, 16%, elevenfold, eightfold and 21%. Four more cases have no calculated rate. Nearly all the rates are of silanes and germanes, and none is of Mo, W, Ru, Rh or Ir, nor of an exchange between centres, a silylation, an addition to an oxo or a transfer of O."], "members": [{"member": "TiF4 + CH3 → TiF3 + CH3F", "ωB97M-V": 116.3, "PW6B95-D3(BJ)": 94.7, "PBE0-D3(BJ)": 103.1, "r²SCAN-D4": 96.8}, {"member": "TiF4 + GeH3 → TiF3 + GeH3F", "ωB97M-V": 39.0, "PW6B95-D3(BJ)": 28.7, "PBE0-D3(BJ)": 34.2, "r²SCAN-D4": 33.1}, {"member": "TiF4 + H → TiF3 + HF", "ωB97M-V": 78.5, "PW6B95-D3(BJ)": 73.8, "PBE0-D3(BJ)": 72.6, "r²SCAN-D4": 59.9}, {"member": "TiF4 + SiCl3 → TiF3 + SiCl3F", "ωB97M-V": 32.5, "PW6B95-D3(BJ)": 28.5, "PBE0-D3(BJ)": 30.8, "r²SCAN-D4": 26.2}, {"member": "TiF4 + SiH3 → TiF3 + SiH3F", "ωB97M-V": 23.4, "PW6B95-D3(BJ)": 16.6, "PBE0-D3(BJ)": 21.1, "r²SCAN-D4": 19.7}], "agreement": {"margin": 4.0, "all methods": {"on_each_member's_sign": {"agree": 5, "disagree": 0}, "on_each_pair's_order": {"agree": 9, "disagree": 0, "too_close_to_tell": 1}}, "PW6B95-D3(BJ) against ωB97M-V": {"on_each_member's_sign": {"agree": 5, "disagree": 0}, "on_each_pair's_order": {"agree": 9, "disagree": 0, "too_close_to_tell": 1}, "mean_difference": -9.48, "mean_absolute_difference_as_percent_of_the_mean_size": 16.4, "mean_absolute_difference_in_changes_between_members_as_percent_of_their_mean_size": 17.6}, "PBE0-D3(BJ) against ωB97M-V": {"on_each_member's_sign": {"agree": 5, "disagree": 0}, "on_each_pair's_order": {"agree": 9, "disagree": 0, "too_close_to_tell": 1}, "mean_difference": -5.58, "mean_absolute_difference_as_percent_of_the_mean_size": 9.6, "mean_absolute_difference_in_changes_between_members_as_percent_of_their_mean_size": 11.5}, "r²SCAN-D4 against ωB97M-V": {"on_each_member's_sign": {"agree": 5, "disagree": 0}, "on_each_pair's_order": {"agree": 10, "disagree": 0}, "mean_difference": -10.8, "mean_absolute_difference_as_percent_of_the_mean_size": 18.6, "mean_absolute_difference_in_changes_between_members_as_percent_of_their_mean_size": 19.1}}}]}